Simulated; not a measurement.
{"property": "how strain changes a point defect's energies", "host": "silicon", "formula": "Si", "defect": "As on a site of Si paired with Se on a site of Si", "symbol": "As_Si–Se_Si", "method": "Plane-wave PAW DFT, in a supercell of 256 sites with one k-point away from Γ, Gaussian smearing of 0.01 eV and no symmetry, at 0 K and without vibrations, dispersion or spin–orbit coupling. Each charge starts from its own lowest site, structure and spin, which a search of many sites, rebonded shapes and random moves had found in r²SCAN and HSE06, without strain and with an older build. HSE06 relaxed the atoms to 0.005 eV/Å without strain, and to 0.01 at each strain of the series. DD-r²SCAN and r²SCAN each moved the atoms again, without strain. Each method has its own lattice and elastic constants, and its cutoff's middle is 390 eV in HSE06, 450 eV in DD-r²SCAN and 450 eV in r²SCAN. DD-r²SCAN is a dielectric-dependent global hybrid on r²SCAN, whose 8.5% of exact exchange is the inverse of r²SCAN's optical permittivity. G₀W₀ gives only the slope of the host's gap, on r²SCAN's orbitals and lattice and among 6×6×6 k-points, and warned that its gap or screening isn't converged. Each relaxed cell was searched for lower electronic states, with an open shell's net spin held. A strained one starts from the unstrained structure and magnetic order, so another form may come lower under strain. Dipoles come from the stress less the perfect supercell's, averaged over the defect's own symmetry. Charged formation energies have Kumagai and Oba's correction, with r²SCAN's static permittivity and its slope in the strain. Their dipoles take the band edge's own slope, in place of the program's estimated offset.", "known_error": "Against measurements, and as a share of their mean size, HSE06 missed the volumes of 12 dopants in Si, Ge, GaAs and diamond by 20% on average, the pressure shifts of 16 levels in Si, Ge, GaAs and InP by 19%, and the traceless dipoles of 6 defects in Si and diamond by 26%, with every clear sign right. Most of those levels' shifts are largely the band's own. No other host was checked, and so no oxide or nitride.", "definitions": "Strain and stress are positive in tension. The conventional cell's a lies along x and its b in the plane of x and y, and tensors are listed as xx, yy, zz, yz, xz and xy. The elastic dipole is minus the formation energy's slope in the strain, with the atoms' chemical potentials fixed. The relaxation volume is that energy's slope in the pressure, where 1 Å³ is 6.24 meV/GPa. It's the crystal's change of volume at a fixed number of sites. An atom's listed neighbours are only its nearest, and may leave out bonds that are over about a tenth longer. A charged defect's values depend on where its electrons go, and have the Fermi level tied to the valence band's top unless they name the conduction band. Where a strain splits either edge, dipoles and slopes take its mean, while the series takes the highest valence state and the lowest conduction one. Under biaxial strain the crystal is a film on the named plane with a free face, and under uniaxial stress a bar along the named direction with free sides, both by linear elasticity. Slopes are for the printed orientation under each equivalent plane or direction. The series takes at each sign the one that lowers the energy most, as if the defect could turn. Each charge is oriented and turned by itself, so the difference of two charges' printed slopes needn't be a level's.", "notes": [], "host_crystal": {"space_group": "Fd-3m", "a_b_c_Å": {"HSE06": [5.439, 5.439, 5.439], "DD-r²SCAN": [5.438, 5.438, 5.438], "r²SCAN": [5.444, 5.444, 5.444]}, "volume_per_atom_Å3": {"HSE06": 20.11, "DD-r²SCAN": 20.1, "r²SCAN": 20.17}, "bulk_modulus_GPa": {"HSE06": 98, "DD-r²SCAN": 99, "r²SCAN": 97}, "elastic_constants_in_HSE06_GPa": {"C11": 169, "C12": 63, "C44": 81}, "band_gap_eV": {"HSE06": 1.14, "DD-r²SCAN": 1.13, "r²SCAN": 0.77}, "gap_under_pressure_meV_per_GPa": {"HSE06": -17.8, "DD-r²SCAN": -17.0, "r²SCAN": -17.7, "G₀W₀": -15.4}, "dipole_to_add_per_unit_charge_for_the_conduction_band_in_HSE06_eV": [-1.7, -1.7, -1.7, 0.0, 0.0, 0.0]}, "states": [{"charge": 1, "net_spin_μB": 0, "structure_in_HSE06": {"point_group_within_0.04_Å": "3m", "in_words": "One Se has 3 Si at 2.38 Å, and lies 0.89 Å from a site of Si, which in the perfect crystal has 4 neighbours at a mean 2.35 Å. One As has 3 Si at 2.38 Å, and lies on a site of Si, which in the perfect crystal has 4 neighbours at a mean 2.35 Å.", "nearest_atoms_Å": ["As -0.93 0.93 0.93", "Se 0.93 -0.93 -0.93", "Si 0.35 2.34 2.34", "Si -2.34 2.34 -0.35", "Si -2.34 -0.35 2.34", "Si -1.00 -1.92 -1.92", "Si 1.92 1.00 -1.92", "Si 1.92 -1.92 1.00"]}, "Bader_charges_and_volumes_in_HSE06": "Se -1.16 e and 27.9 Å³; As -1.08 e and 29.8 Å³", "elastic_dipole_eV": {"HSE06": [5.2, 5.2, 5.2, 4.3, -4.3, -4.3], "DD-r²SCAN": [5.5, 5.5, 5.5, 4.7, -4.7, -4.7], "r²SCAN": [5.4, 5.4, 5.4, 4.5, -4.5, -4.5]}, "relaxation_volume_Å3": {"HSE06": 8.5, "DD-r²SCAN": 8.8, "r²SCAN": 9.0}, "relaxation_volume_with_the_Fermi_level_at_the_conduction_band_Å3": {"HSE06": 5.6, "DD-r²SCAN": 6.1, "r²SCAN": 6.2}, "slopes_of_the_formation_energy": {"meV_per_%_of_biaxial_strain": {"(0 0 1), (0 1 0), (1 0 0)": {"HSE06": -65, "DD-r²SCAN": -69, "r²SCAN": -69}}, "meV_per_%_of_strain_under_uniaxial_stress": {"[1 1 0], [1 0 1], [0 1 -1]": {"HSE06": 15, "DD-r²SCAN": 18, "r²SCAN": 16}, "[1 -1 0], [1 0 -1], [0 1 1]": {"HSE06": -76, "DD-r²SCAN": -82, "r²SCAN": -81}}}}, {"charge": 0, "net_spin_μB": 1, "structure_in_HSE06": {"point_group_within_0.04_Å": "3m", "in_words": "One As has 3 Si at 2.37 Å, and lies on a site of Si, which in the perfect crystal has 4 neighbours at a mean 2.35 Å. One Se has 3 Si at 2.41 Å, and lies 0.80 Å from a site of Si, which in the perfect crystal has 4 neighbours at a mean 2.35 Å. The largest moments, in μB, are 0.10 on Si, 0.10 on Si and 0.10 on Si.", "nearest_atoms_Å": ["As -0.91 -0.91 0.91", "Se 0.91 0.91 -0.91", "Si -2.31 0.39 2.31", "Si -2.31 -2.31 -0.39", "Si 0.39 -2.31 2.31", "Si -1.00 1.96 -1.96", "Si 1.96 1.96 1.00", "Si 1.96 -1.00 -1.96"]}, "Bader_charges_and_volumes_in_HSE06": "As -1.06 e and 29.5 Å³; Se -1.06 e and 27.8 Å³", "elastic_dipole_eV": {"HSE06": [4.5, 4.5, 4.5, -3.1, -3.1, 3.1], "DD-r²SCAN": [4.8, 4.8, 4.8, -3.3, -3.3, 3.3], "r²SCAN": [4.7, 4.7, 4.7, -3.2, -3.2, 3.2]}, "relaxation_volume_Å3": {"HSE06": 7.4, "DD-r²SCAN": 7.8, "r²SCAN": 7.8}, "slopes_of_the_formation_energy": {"meV_per_%_of_biaxial_strain": {"(0 0 1), (0 1 0), (1 0 0)": {"HSE06": -57, "DD-r²SCAN": -61, "r²SCAN": -60}}, "meV_per_%_of_strain_under_uniaxial_stress": {"[1 1 0], [1 0 -1], [0 1 -1]": {"HSE06": -60, "DD-r²SCAN": -63, "r²SCAN": -62}, "[1 -1 0], [0 1 1], [1 0 1]": {"HSE06": 6, "DD-r²SCAN": 6, "r²SCAN": 6}}}}], "levels": [{"transition": "(+1/0)", "above_the_valence_band_eV": {"HSE06": 0.99, "DD-r²SCAN": 0.9, "r²SCAN": 0.64}, "growth_of_its_distance_from_the_valence_band_meV_per_GPa": {"HSE06": -7, "DD-r²SCAN": -7, "r²SCAN": -8}, "growth_of_its_distance_from_the_conduction_band_meV_per_GPa": {"HSE06": -11, "DD-r²SCAN": -10, "r²SCAN": -10}}], "agreement_of_the_methods": "Each of the defect's volumes and slopes has 3 methods. Of the 10 that aren't close to zero, they agree on every sign, and their range is a median 7% of the largest size. They agree on the order of the charges' volumes.", "series_in_HSE06": {"hydrostatic_pressure": {"volume_change_%": [-1.5, 0.0, 1.5], "pressure_GPa": [1.52, 0.0, -1.42], "band_gap_eV": [1.109, 1.136, 1.162], "charge_+1": {"change_in_formation_energy_meV": [77, 0, -79], "the_same_at_the_conduction_band_meV": [50, 0, -53], "mean_distance_from_Se_to_its_3_nearest_Si_Å": [2.373, 2.383, 2.394], "mean_distance_from_As_to_its_3_nearest_Si_Å": [2.366, 2.375, 2.384]}, "charge_0": {"change_in_formation_energy_meV": [66, 0, -70], "mean_distance_from_As_to_its_3_nearest_Si_Å": [2.363, 2.372, 2.381], "mean_distance_from_Se_to_its_3_nearest_Si_Å": [2.402, 2.414, 2.426]}, "(+1/0)_above_the_valence_band_eV": [0.976, 0.987, 0.996]}, "biaxial_strain_on_(0 0 1)_unless_another_is_named": {"strain_%": [-2.0, -1.0, 0.0, 1.0, 2.0], "stress_GPa": [-3.92, -1.9, 0.0, 1.8, 3.49], "volume_change_per_unit_strain": 1.26, "band_gap_eV": [0.89, 1.015, 1.136, 0.965, 0.799], "rise_of_the_valence_top_beyond_its_mean_slope_meV": [97, 46, 0, 86, 169], "what_spin–orbit_coupling_would_add_to_that_rise_meV": [0, 0, 0, -14, -16], "charge_+1": {"change_in_formation_energy_meV": [197, 104, 0, 13, 10], "the_same_at_the_conduction_band_meV": [-49, -17, 0, -158, -327], "mean_distance_from_Se_to_its_3_nearest_Si_Å": [2.366, 2.375, 2.383, 2.392, 2.4], "mean_distance_from_As_to_its_3_nearest_Si_Å": [2.36, 2.367, 2.375, 2.383, 2.387]}, "charge_0": {"change_in_formation_energy_meV": [42, 38, 0, -78, -192], "mean_distance_from_As_to_its_3_nearest_Si_Å": [2.357, 2.365, 2.372, 2.38, 2.388], "mean_distance_from_Se_to_its_3_nearest_Si_Å": [2.392, 2.402, 2.414, 2.422, 2.428]}, "(+1/0)_above_the_valence_band_eV": [0.832, 0.921, 0.987, 0.896, 0.785]}, "uniaxial_stress_along_[1 1 0]_unless_another_is_named": {"strain_%": [-1.0, 0.0, 1.0], "stress_GPa": [-1.76, 0.0, 1.7], "volume_change_per_unit_strain": 0.59, "band_gap_eV": [1.027, 1.136, 1.048], "rise_of_the_valence_top_beyond_its_mean_slope_meV": [74, 0, 40], "what_spin–orbit_coupling_would_add_to_that_rise_meV": [-13, 0, -5], "charge_+1": {"direction": ["[1 1 0]", null, "[1 -1 0]"], "change_in_formation_energy_meV": [56, 0, -42], "the_same_at_the_conduction_band_meV": [-53, 0, -130], "mean_distance_from_Se_to_its_3_nearest_Si_Å": [2.376, 2.383, 2.382], "mean_distance_from_As_to_its_3_nearest_Si_Å": [2.369, 2.375, 2.373]}, "charge_0": {"direction": ["[1 -1 0]", null, "[1 1 0]"], "change_in_formation_energy_meV": [-18, 0, -67], "mean_distance_from_As_to_its_3_nearest_Si_Å": [2.366, 2.372, 2.373], "mean_distance_from_Se_to_its_3_nearest_Si_Å": [2.405, 2.414, 2.416]}, "(+1/0)_above_the_valence_band_eV": [0.912, 0.987, 0.963]}}, "run_times": ["HSE06 relaxation and search for lower states of the perfect supercell, in the DFT code (256 atoms): 30 s on one H200.", "HSE06 relaxation and search for lower states, in the DFT code, 2 runs (256 atoms): 46 to 51 s each on one H100.", "HSE06 relaxations and searches for lower states under strain of the perfect supercell, in the DFT code, 2 runs (256 atoms): 59 to 105 s each on one H100.", "HSE06 relaxations and searches for lower states under strain of the perfect supercell, in the DFT code, 2 runs (256 atoms): 61 to 65 s each on one H200.", "HSE06 relaxations and searches for lower states under strain, in the DFT code, 2 runs (256 atoms): 299 to 310 s each on one H100.", "DD-r²SCAN relaxation and search for lower states of the perfect supercell, in the DFT code (256 atoms): 47 s on one H200.", "DD-r²SCAN relaxation and search for lower states, in the DFT code, 2 runs (256 atoms): 60 to 83 s each on one H100.", "r²SCAN relaxation and search for lower states of the perfect supercell, in the DFT code (256 atoms): 158 s on 16 vCPUs (AMD EPYC).", "r²SCAN relaxation and search for lower states, in the DFT code, 2 runs (256 atoms): 288 to 1,299 s each on 16 vCPUs (Intel Xeon)."]}